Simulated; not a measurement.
{"reaction": "Ru(tmm)(CO)2 + SiH3OH → RuH(OSiH3)(tmm)(CO)2", "site": "SiH3OH stands for a lone silanol, in its smallest model. The surface is silica.", "fragment": "Ru(tmm)(CO)2 is a fragment of the precursor Ru(tmm)(CO)3, and the cost of making it is left out.", "what": "Oxidative addition.", "abbreviations": {"tmm": "trimethylenemethane, C4H6"}, "about": "In area-selective deposition, unwanted growth often starts at a few sites or flaws of the surface that should stay bare. This is one first reaction at such a site, of a precursor, a fragment of one, an inhibitor, a co-reactant or a by-product. The second reactant is a small molecule that stands for one site of a surface, and its other groups only cap the bonds that would go on into the solid. It's free in the gas, so it lacks the solid's stiffness, crowding and neighbouring sites, and a cap that bends round and binds can set a value or a trend. Each molecule is taken as a monomer, though some dimerise, as many of Al's do. The entropies and rates are those of two free molecules, so they don't give a chance of sticking to a surface. The reaction was listed by rule, so the same pair may react faster in another way, and its molecules may never have been made. A complex may be held by a cap, and needn't be the lowest. Formulas show which atoms were joined at the start, and no multiple bonds.", "method": {"program": "PySCF 2.15.1, in Gaussian basis sets with density fitting. Elements beyond Kr have scalar-relativistic core potentials, and lighter ones no relativity.", "search": "The learned potential OrbMol-v2 searched each molecule's shapes, conformers and spins. It sought the path from random guesses with the bonds half made, and by drawing the free molecules together, and followed each saddle down on both sides. Isomers of one complex are taken to interconvert freely.", "structures": "The lowest few forms of each molecule and the lowest path's saddles were relaxed in ωB97X-D3(BJ), in def2-TZVP with def2-SVP on C and H. So were that path's intermediates, and the reactants' complex and the deepest one where the potential binds them by over 34 kJ/mol, in one whole spin. That functional also gave the harmonic vibrations (by finite differences), the dipoles, the Mayer bond orders and the Hirshfeld charges, whose free atoms are spherical, spin-restricted Hartree–Fock ones."}, "no_result": "No minimum was found in which RuH(OSiH3)(tmm)(CO)2 stays as it's written. In ωB97X-D3(BJ) the lowest of its 3 starts relaxed to a form in which a new C–H bond has formed and a ligand has left the Ru. So no path was sought.", "run_times": ["search over shapes, conformers and spins, with the learned potential OrbMol-v2, 3 runs (6 to 21 atoms): 14 to 192 s each on 4 vCPUs (AMD EPYC).", "ωB97X-D3(BJ) relaxations and vibrations, and single points in four functionals, in PySCF (15 atoms): 1,134 s on 8 vCPUs (AMD EPYC).", "ωB97X-D3(BJ) relaxations and vibrations, and single points in four functionals, in PySCF (6 atoms): 55 s on 4 vCPUs (AMD EPYC).", "ωB97X-D3(BJ) relaxations and vibrations, and single points in four functionals, in PySCF (21 atoms): 1,444 s on 16 vCPUs (Intel Xeon)."]}